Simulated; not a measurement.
{"formula": "Ca2ZrPt7P3", "space_group": "I-4m2", "property": "orbital make-up of the electronic states", "method": {"name": "r²SCAN, with Löwdin's projections of the states", "program": "our DFT code", "known_error": "In our tests on 61 crystals, our DFT code and VASP agreed within 0.05 eV on a centre and 1 point on a share nine times in ten, but another choice of orbitals often changes a share by 10 to 60% of itself, and typically moves a centre by 0.1 eV, or by 0.3 for an early metal's d and 0.7 for a metal's p."}, "notes": ["Our DFT code projects the states on free atoms' orbitals, made orthogonal by Löwdin's method, and our own script averages over energy, so counts and shares are approximate.", "A shell's centre is the mean energy of the middle 80% of its filled states, over all its element's atoms, and its marks are the means around their 10% and 90% points. Its count includes its share of the bonds, so a formally empty shell has one too.", "Energies are from the Fermi level, and states are counted down to −12 eV, or −17 for Zr 4d and P 3p. A shell may have gaps between its marks, so its centre is a mean and needn't be a level. Weight in a distant band can pull a mark far out, and the centre too.", "Densities of states are of both spins, and are converged to about 5%, except beside narrow peaks and in dips. Those at the Fermi level are averaged over about 0.1 eV, so beside a steep edge they take in its tail.", "The rest of the states lies in shells that aren't named, such as most elements' outer s, or in no orbital, as between the atoms. Most metals' empty p shells aren't projected on, so their neighbours' counts and shares take in part of that weight.", "The empty d shell of Ca is projected on for the shares, and not for the counts.", "The d shell of Ca is wide enough to take in part of the neighbours' states, so its weight at the Fermi level can be too high.", "These states are calculated without spin–orbit coupling, which would split Pt 5d."], "values": {"filled_shells": {"Zr 4d": {"electrons_per_atom": 2.9, "centre_eV": -4.18, "lower_mark_eV": -6.7, "upper_mark_eV": -1.4}, "Pt 5d": {"electrons_per_atom": 8.9, "centre_eV": -4.13, "lower_mark_eV": -6.4, "upper_mark_eV": -2.0}, "P 3p": {"electrons_per_atom": 3.9, "centre_eV": -4.94, "lower_mark_eV": -7.5, "upper_mark_eV": -1.0}}, "states_at_the_fermi_level_per_eV_per_atom": 0.33, "mean_states_per_eV_per_atom_in_ranges_from_the_fermi_level": {"−1.5 to 0 eV": 0.35, "−0.3 to 0 eV": 0.3, "0 to 0.3 eV": 0.33, "0 to 1.5 eV": 0.44}, "shares_at_the_fermi_level_percent": {"Pt 5d": 49, "P 3p": 21, "Ca 3d": 8, "Zr 4d": 6, "the rest": 16}, "states_at_the_fermi_level_per_eV_per_atom_of_its_element": {"Ca 3d": 0.17, "Zr 4d": 0.24, "Pt 5d": 0.3, "P 3p": 0.3}}, "structure": {"cell": {"a": 4.058, "c": 27.242}, "sites": [["Ca", "4e", 0, 0, 0.1681], ["Zr", "2a", 0, 0, 0], ["Pt", "2b", 0, 0, 0.5], ["Pt", "4e", 0, 0, 0.2919], ["Pt", "4f", 0, 0.5, 0.0732], ["Pt", "4f", 0, 0.5, 0.5743], ["P", "2c", 0, 0.5, 0.25], ["P", "4e", 0, 0, 0.3761]], "relaxed_in": "r²SCAN", "starting_structure": "a guess, made by putting other elements into another crystal's structure, and relaxing or resizing it with learned potentials"}, "ground_state": {"method": "r²SCAN", "program": "our DFT code", "energy_above_hull_meV_per_atom": 0, "magnetic_order": "none"}, "notes_on_the_results": {"notes": ["Within 1.5 eV of the Fermi level the density of states, per eV and atom and averaged over about 0.1 eV, is highest (0.73) at +1.35 eV. Within 1.5 eV of the Fermi level it is lowest (0.27) at −0.95 eV."]}, "run_times": {"this_property": ["Our DFT code, r²SCAN single point with density of states, 2 runs (13 atoms, 9×9×9 k-mesh, 16×16×16 k-mesh for the density of states): 84 s each on 16 vCPUs (AMD EPYC).", "Of these, the runs added for the analysis of the shells (methods run: r²SCAN) used 22 vCPU-minutes.", "Of these, the runs added for the analysis of the Fermi level (methods run: r²SCAN) used 22 vCPU-minutes.", "A calculation may also rest on runs that weren't added for it."]}}